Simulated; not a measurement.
{"material": "Fm-3m ZrO₂(110) on R-3c Cr₂O₃(01-12)", "family": "junctions of semiconductors and insulators", "design": {"substrate": "Cr2O3", "film": "ZrO2 Fm-3m", "fit": 1}, "method": "One abrupt interface between two stoichiometric slabs in vacuum, at 0 K, with the film strained to the substrate. Indices are on the axes of each space group's standard setting. Each crystal was relaxed beforehand in r²SCAN+rVV10 in VASP. The learned potential PET-MAD ranked its faces and endings, and with D3 chose the arrangement, and but for magnetic metals and some other magnets set the film's thinning and inner displacements and each slab's far face, which DFT holds as they are. r²SCAN+rVV10 in our DFT code (PAW, 480 eV, dipole correction) relaxed up to 6 Å on each side of the interface, and the same atoms of each slab alone, for up to three pairs of endings. The values are those of the pair with the highest work of separation less the cost of its two cuts, which is the potential's less what the bare slabs gain in DFT. Band edges are those of the unstrained bulk crystals in HSE06, plus any spin–orbit shift from r²SCAN in VASP, lined up by the atoms' potentials in each slab's middle, and followed to the interface along any field there.", "check_against_measurements": {"summary": "The valence offsets were compared with published measurements on 103 pairs, whatever face was measured, and the conduction offsets on 40, many of them derived from measured gaps. They were 0.91 and 0.93 eV off (root mean square). Half of the valence offsets were within 0.38 eV, but 19 missed by over 1 eV, and the worst by 3.9 eV. Sorted afterwards, those with a face that is said to be made neutral by a partly filled plane, or with a warning of a field, did no better than predicting no change, and those with a gap of over 6 eV were about 1.2 eV off. The work and the dipole are unchecked. About a fifth of the library was added after this comparison: most of its magnets, ordered alloys and semimetals, every crystal of over 24 atoms, and those with Pr, Nd or a noble gas.", "properties": {"valence offset": {"bar": "missed, with a mean error in a change of 0.92 eV, against a bar of 0.35 and 1.76 for predicting no change", "least_change_taken_as_resolved": "0.95 eV"}, "conduction offset": {"bar": "missed, with a mean error in a change of 0.70 eV, against a bar of 0.35 and 1.42 for predicting no change", "least_change_taken_as_resolved": "0.95 eV"}}}, "known_limit": "Our DFT code often warns that a k-mesh, which is shifted off Γ, lacks the crystal's symmetry. For 107 bulk crystals with that warning, the HSE06 gaps were within 0.1 eV of VASP's. Its effect on the slabs is untested.", "warnings": ["HSE06 can miss a magnet's gap by over 1 eV. It makes those of iron(III)'s and chromium(III)'s oxides too wide, and those of manganese(II)'s compounds too narrow.", "Nothing tests how far the two crystals would react in time, or whether this interface could be grown. Other faces, endings or oxygen contents can give very different values."], "substrate": {"formula": "Cr2O3", "space_group": "R-3c", "lattice_lengths_A": [4.943, 4.943, 13.626], "face": "(01-12)", "cells_in_the_ending": 1, "outer_planes_before_relaxing": "O₂, Cr₂ at 0.4 Å, O₂ at 1.1 Å, Cr₂ at 1.8 Å", "on_the_relaxed_bare_face": "each element's outermost atom lies at a depth of 0.0 Å for O and 0.5 Å for Cr", "space_group_note": "The group is that without the spins. The cell was relaxed in a magnetic order of lower symmetry.", "hse06_gap_eV": 4.54, "r2scan_rvv10_gap_without_spin_orbit_coupling_eV": 2.59, "spin_orbit_coupling_included": false, "bare_ionisation_energy_eV": 6.88, "bare_electron_affinity_eV": 2.33}, "film": {"formula": "ZrO2", "space_group": "Fm-3m", "lattice_lengths_A": [5.081, 5.081, 5.081], "face": "(110)", "cells_in_the_ending": 1, "outer_planes_before_relaxing": "ZrO₂, ZrO₂ at 1.8 Å", "on_the_relaxed_bare_face": "each element's outermost atom lies at a depth of 0.0 Å for O and 0.2 Å for Zr", "note": "The lattice lengths are the unstrained crystal's, and the bare levels the strained film's.", "hse06_gap_eV": 5.0, "r2scan_rvv10_gap_without_spin_orbit_coupling_eV": 3.89, "spin_orbit_coupling_included": true, "bare_ionisation_energy_eV": 6.35, "bare_electron_affinity_eV": 1.36}, "fit": "3 cells of ZrO₂(110) on 2 of Cr₂O₃(01-12), with [001] along [2-1-10], in 53.0 Å² and 199 atoms; the film is strained by −0.5% and −2.7% in the plane and +1.0% along its normal", "values": {"valence_offset_eV": -0.45, "conduction_offset_eV": -0.0, "work_of_separation_J_per_m2": 2.17, "shortest_distance_across_A": 1.92, "interface_dipole_eV": -0.98, "alignment": "between types I and II, as the two conduction edges are nearly level"}, "standard_errors": {}, "definitions": {"valence_offset_eV": "The film's valence edge less the substrate's.", "conduction_offset_eV": "The film's conduction edge less the substrate's.", "work_of_separation_J_per_m2": "The energy to part the interface into two relaxed slabs, with the film still strained.", "shortest_distance_across_A": "The shortest distance between an atom of the substrate and one of the film.", "interface_dipole_eV": "How far joining raises the film's levels against the substrate's, from where a common vacuum level puts them."}, "search": ["the learned potential PET-MAD, with D3's dispersion, relaxed 32 placings, and has a work of separation of 2.14 J/m² for this one", "Cr₂O₃ ends, before relaxing and in one cell of its face, in O₂, Cr₂ at 0.4 Å, O₂ at 1.1 Å, Cr₂ at 1.8 Å", "ZrO₂ ends, before relaxing and in one cell of its face, in ZrO₂, ZrO₂ at 1.8 Å", "the potential has no spin, and was given Ga in place of Cr"], "other_endings": [], "bonding": "shortest distance across 1.92 Å (O–Cr, the film's atom first); contacts within 1.17 times their covalent radii and 0.7 Å of both atoms' shortest: O–Cr 5.7 per nm² at 1.92–1.98 Å, Zr–O 7.5 per nm² at 2.10–2.49 Å, Zr–Cr 1.9 per nm² at 2.96 Å", "magnetism": ["bulk Cr₂O₃ is antiferromagnetic, with 2.8 µB on Cr, which came lowest from 10 collinear starts in VASP's r²SCAN before it was relaxed, by 23 meV for each magnetic atom; longer and non-collinear orders weren't tried, and the real crystal's may differ", "in our DFT code's spheres, which differ from VASP's, its magnetic atoms nearest the interface have 2.2 to 2.4 µB on Cr, against 2.3 µB on Cr at the bare face; inside the slab they have 2.3 to 2.4 µB on Cr", "Cr₂O₃'s cells are counted as magnetic ones, and its slab's moments needn't cancel", "with spins started as in the bulk, the joined cell has 0.0 µB, and its parts 0.0"], "moments_of_the_structures_atoms_bohr_magnetons": [-0.02, -0.02, -2.3, -2.3, -0.02, -0.02, 2.3, 2.3, 0.01, 0.01, -0.0, -0.0, -2.29, -2.29, 0.0, 0.0, 2.35, 2.35, 0.0, 0.0, -0.0, -0.0, -2.34, -2.34, 0.0, 0.0, 2.34, 2.34, 0.0, 0.0, -0.0, 0.0, -2.34, -2.34, 0.0, 0.0, 2.35, 2.34, 0.01, 0.0, -0.0, -0.0, -2.34, -2.38, 0.0, 0.0, 2.31, 2.37, 0.01, 0.02, -0.02, -0.02, -2.3, -2.3, -0.02, -0.02, 2.3, 2.3, 0.01, 0.01, -0.0, -0.0, -2.29, -2.29, 0.0, 0.0, 2.35, 2.35, 0.0, 0.0, -0.0, -0.0, -2.34, -2.34, 0.0, -0.0, 2.34, 2.35, -0.0, 0.0, 0.01, 0.0, -2.34, -2.34, -0.0, -0.0, 2.3, 2.33, -0.0, -0.0, 0.0, 0.0, -2.32, -2.27, 0.02, 0.01, 2.33, 2.25, 0.01, 0.01, 0.0, 0.0, -0.0, 0.0, -0.0, -0.0, 0.0, -0.0, -0.0, -0.0, 0.0, -0.0, -0.0, -0.0, -0.0, 0.0, 0.0, -0.0, 0.0, 0.0, -0.0, 0.0, 0.0, 0.0, 0.0, -0.0, 0.0, 0.0, 0.0, -0.0, 0.0, 0.0, 0.03, -0.0, -0.0, -0.0, -0.0, -0.0, -0.0, 0.0, 0.0, -0.0, 0.0, -0.0, -0.0, 0.0, 0.0, -0.0, -0.0, -0.0, -0.0, 0.0, 0.0, 0.0, 0.0, -0.0, 0.0, 0.0, 0.0, 0.0, 0.0, 0.0, -0.0, 0.0, 0.04, -0.0, 0.0, -0.0, -0.0, -0.0, -0.0, -0.0, -0.0, -0.0, -0.0, -0.0, 0.0, -0.0, 0.0, -0.0, 0.0, 0.0, 0.0, 0.0, 0.0, -0.0, 0.0, 0.0, 0.0, 0.0, 0.0, 0.0, -0.0, 0.0, -0.0, 0.0, 0.01, 0.03, 0.0], "structure": {"cell_A": [[4.943, 0.0, 0.0], [0.0, 10.728, 0.0], [0.0, 0.0, 50.4]], "symbols": "O O Cr Cr O O Cr Cr O O O O Cr Cr O O Cr Cr O O O O Cr Cr O O Cr Cr O O O O Cr Cr O O Cr Cr O O O O Cr Cr O O Cr Cr O O O O Cr Cr O O Cr Cr O O O O Cr Cr O O Cr Cr O O O O Cr Cr O O Cr Cr O O O O Cr Cr O O Cr Cr O O O O Cr Cr O O Cr Cr O O Zr O O Zr O O Zr O O Zr O O Zr O O Zr O O Zr O O Zr O O Zr O O Zr O O Zr O O Zr O O Zr O O Zr O O Zr O O Zr O O Zr O O Zr O O Zr O O Zr O O Zr O O Zr O O Zr O O Zr O O Zr O O Zr O O Zr O O Zr O O Zr O O Zr O O Zr O O Zr O O Zr O O", "substrate_atoms": 100, "positions_from_the_learned_potential_A": [[1.73, 1.16, 6.71], [0.75, 3.84, 6.71], [0.16, 0.25, 7.13], [2.32, 2.94, 7.13], [3.98, 1.76, 7.69], [3.43, 4.44, 7.69], [2.51, 0.57, 8.5], [4.91, 3.26, 8.5], [0.77, 5.18, 8.94], [1.7, 2.5, 8.94], [4.18, 3.41, 10.28], [3.24, 0.73, 10.28], [2.47, 2.64, 10.68], [0.0, 5.32, 10.67], [1.52, 4.1, 11.43], [0.95, 1.42, 11.43], [4.94, 2.98, 12.14], [2.47, 0.3, 12.14], [3.23, 2.12, 12.55], [4.18, 4.8, 12.55], [1.71, 0.31, 13.94], [0.76, 2.99, 13.94], [4.94, 4.81, 14.35], [2.47, 2.13, 14.35], [3.99, 1.01, 15.06], [3.42, 3.69, 15.06], [2.47, 5.26, 15.76], [4.94, 2.57, 15.76], [0.76, 4.39, 16.17], [1.71, 1.71, 16.17], [4.18, 2.59, 17.57], [3.23, 5.27, 17.57], [2.47, 1.73, 17.98], [4.94, 4.41, 17.98], [1.5, 3.23, 18.73], [0.96, 0.57, 18.71], [4.94, 2.05, 19.49], [2.48, 4.7, 19.47], [3.23, 1.29, 19.86], [4.2, 3.94, 19.87], [1.75, 4.88, 21.27], [0.73, 2.18, 21.29], [0.06, 4.04, 21.65], [2.44, 1.4, 21.67], [3.87, 0.21, 22.47], [3.45, 2.88, 22.51], [2.57, 4.54, 23.25], [4.86, 1.73, 23.26], [0.87, 3.61, 23.48], [1.54, 0.7, 23.5], [1.73, 6.52, 6.71], [0.75, 9.2, 6.71], [0.16, 5.62, 7.13], [2.32, 8.3, 7.13], [3.98, 7.12, 7.69], [3.43, 9.8, 7.69], [2.51, 5.94, 8.5], [4.91, 8.62, 8.5], [0.77, 10.54, 8.94], [1.7, 7.86, 8.94], [4.18, 8.77, 10.28], [3.24, 6.09, 10.28], [2.47, 8.0, 10.68], [0.0, 10.68, 10.67], [1.52, 9.46, 11.43], [0.95, 6.78, 11.43], [4.94, 8.34, 12.14], [2.47, 5.66, 12.14], [3.23, 7.48, 12.55], [4.18, 10.16, 12.55], [1.71, 5.67, 13.94], [0.76, 8.36, 13.94], [4.94, 10.18, 14.35], [2.47, 7.5, 14.35], [3.99, 6.38, 15.06], [3.42, 9.06, 15.06], [2.47, 10.62, 15.76], [4.94, 7.94, 15.76], [0.76, 9.76, 16.17], [1.71, 7.08, 16.17], [4.18, 7.95, 17.57], [3.23, 10.63, 17.57], [2.47, 7.09, 17.98], [4.94, 9.77, 17.98], [1.51, 8.62, 18.68], [0.97, 5.9, 18.69], [4.93, 7.4, 19.36], [2.46, 10.11, 19.45], [3.24, 6.61, 19.78], [4.17, 9.34, 19.82], [1.71, 10.26, 21.19], [0.76, 7.49, 21.05], [4.91, 9.61, 21.55], [2.43, 6.74, 21.49], [3.97, 5.56, 22.38], [3.37, 8.2, 22.25], [2.4, 9.63, 23.1], [4.94, 7.14, 22.73], [0.63, 8.87, 23.22], [1.61, 6.45, 23.5], [1.18, 0.09, 43.43], [2.4, 1.87, 43.68], [4.93, 1.87, 43.69], [3.65, 1.87, 42.0], [4.88, 0.09, 41.83], [2.41, 0.09, 41.83], [1.19, 0.09, 39.95], [2.44, 1.87, 40.02], [4.91, 1.87, 40.02], [3.66, 1.88, 38.22], [4.9, 0.09, 38.22], [2.42, 0.09, 38.22], [1.19, 0.09, 36.4], [2.43, 1.88, 36.4], [4.89, 1.87, 36.4], [3.66, 1.88, 34.59], [4.9, 0.09, 34.59], [2.42, 0.09, 34.59], [1.19, 0.09, 32.77], [2.43, 1.88, 32.77], [4.89, 1.87, 32.77], [3.66, 1.88, 30.96], [4.9, 0.09, 30.96], [2.42, 0.09, 30.96], [1.19, 0.11, 29.15], [2.51, 1.83, 29.07], [0.04, 1.89, 29.24], [3.61, 1.87, 27.29], [4.88, 0.23, 27.34], [2.39, 10.6, 27.32], [1.21, 0.12, 25.57], [2.24, 1.88, 25.86], [4.75, 1.75, 25.18], [1.18, 3.66, 43.43], [2.4, 5.45, 43.68], [4.93, 5.45, 43.69], [3.65, 5.45, 42.0], [4.88, 3.66, 41.83], [2.41, 3.66, 41.83], [1.19, 3.67, 39.95], [2.44, 5.45, 40.02], [4.91, 5.45, 40.02], [3.66, 5.45, 38.22], [4.9, 3.66, 38.22], [2.42, 3.66, 38.22], [1.19, 3.66, 36.4], [2.43, 5.45, 36.4], [4.89, 5.45, 36.4], [3.66, 5.45, 34.59], [4.9, 3.66, 34.59], [2.42, 3.66, 34.59], [1.19, 3.66, 32.77], [2.43, 5.45, 32.77], [4.89, 5.45, 32.77], [3.66, 5.45, 30.96], [4.9, 3.66, 30.96], [2.42, 3.66, 30.96], [1.21, 3.67, 29.14], [2.47, 5.61, 29.14], [4.89, 5.34, 29.09], [3.79, 5.42, 27.15], [4.86, 3.51, 27.26], [2.39, 3.85, 27.43], [1.15, 3.6, 25.58], [2.89, 4.61, 25.11], [0.32, 5.58, 25.7], [1.18, 7.24, 43.43], [2.4, 9.03, 43.68], [4.93, 9.03, 43.69], [3.65, 9.03, 42.0], [4.88, 7.24, 41.83], [2.41, 7.24, 41.83], [1.19, 7.24, 39.95], [2.44, 9.03, 40.02], [4.91, 9.03, 40.02], [3.66, 9.03, 38.22], [4.9, 7.24, 38.22], [2.42, 7.24, 38.22], [1.19, 7.24, 36.4], [2.43, 9.03, 36.4], [4.89, 9.03, 36.4], [3.66, 9.03, 34.59], [4.9, 7.24, 34.59], [2.42, 7.24, 34.59], [1.19, 7.24, 32.77], [2.43, 9.03, 32.77], [4.89, 9.03, 32.77], [3.66, 9.03, 30.96], [4.9, 7.24, 30.96], [2.42, 7.24, 30.96], [1.17, 7.2, 29.21], [2.43, 8.88, 29.12], [4.87, 9.12, 29.15], [3.78, 9.02, 27.35], [0.09, 7.26, 27.46], [2.66, 7.21, 26.81], [1.24, 7.44, 25.43], [2.52, 9.26, 24.99], [0.08, 9.04, 25.74]], "relaxed_positions_A": [[1.73, 1.16, 6.71], [0.75, 3.84, 6.71], [0.16, 0.25, 7.13], [2.32, 2.94, 7.13], [3.98, 1.76, 7.69], [3.43, 4.44, 7.69], [2.51, 0.57, 8.5], [4.91, 3.26, 8.5], [0.77, 5.18, 8.94], [1.7, 2.5, 8.94], [4.18, 3.41, 10.28], [3.24, 0.73, 10.28], [2.47, 2.64, 10.68], [0.0, 5.32, 10.67], [1.52, 4.1, 11.43], [0.95, 1.42, 11.43], [4.94, 2.98, 12.14], [2.47, 0.3, 12.14], [3.23, 2.12, 12.55], [4.18, 4.8, 12.55], [1.71, 0.31, 13.94], [0.76, 2.99, 13.94], [4.94, 4.81, 14.35], [2.47, 2.13, 14.35], [3.99, 1.01, 15.06], [3.42, 3.69, 15.06], [2.47, 5.26, 15.76], [4.94, 2.57, 15.76], [0.76, 4.39, 16.17], [1.71, 1.71, 16.17], [4.18, 2.59, 17.57], [3.23, 5.27, 17.57], [2.47, 1.73, 17.98], [4.94, 4.41, 17.98], [1.51, 3.28, 18.69], [0.95, 0.61, 18.68], [4.93, 2.16, 19.41], [2.47, 4.84, 19.39], [3.22, 1.31, 19.84], [4.18, 3.97, 19.81], [1.71, 4.84, 21.19], [0.73, 2.13, 21.23], [0.01, 3.94, 21.62], [2.46, 1.28, 21.68], [3.97, 0.16, 22.43], [3.42, 2.88, 22.43], [2.51, 4.54, 23.07], [4.93, 1.76, 23.12], [0.83, 3.58, 23.42], [1.62, 0.71, 23.45], [1.73, 6.52, 6.71], [0.75, 9.2, 6.71], [0.16, 5.62, 7.13], [2.32, 8.3, 7.13], [3.98, 7.12, 7.69], [3.43, 9.8, 7.69], [2.51, 5.94, 8.5], [4.91, 8.62, 8.5], [0.77, 10.54, 8.94], [1.7, 7.86, 8.94], [4.18, 8.77, 10.28], [3.24, 6.09, 10.28], [2.47, 8.0, 10.68], [0.0, 10.68, 10.67], [1.52, 9.46, 11.43], [0.95, 6.78, 11.43], [4.94, 8.34, 12.14], [2.47, 5.66, 12.14], [3.23, 7.48, 12.55], [4.18, 10.16, 12.55], [1.71, 5.67, 13.94], [0.76, 8.36, 13.94], [4.94, 10.18, 14.35], [2.47, 7.5, 14.35], [3.99, 6.38, 15.06], [3.42, 9.06, 15.06], [2.47, 10.62, 15.76], [4.94, 7.94, 15.76], [0.76, 9.76, 16.17], [1.71, 7.08, 16.17], [4.18, 7.95, 17.57], [3.23, 10.63, 17.57], [2.47, 7.09, 17.98], [4.94, 9.77, 17.98], [1.52, 8.66, 18.67], [0.95, 5.97, 18.67], [4.93, 7.54, 19.33], [2.47, 10.23, 19.38], [3.25, 6.65, 19.78], [4.18, 9.36, 19.77], [1.73, 10.22, 21.19], [0.8, 7.56, 21.08], [4.94, 9.39, 21.59], [2.46, 6.65, 21.56], [4.0, 5.53, 22.25], [3.43, 8.2, 22.22], [2.43, 9.69, 23.02], [4.97, 7.09, 22.72], [0.74, 8.78, 23.29], [1.7, 6.38, 23.39], [1.22, 0.12, 43.38], [2.43, 1.91, 43.63], [4.96, 1.91, 43.64], [3.69, 1.91, 41.95], [4.91, 0.12, 41.78], [2.44, 0.12, 41.78], [1.22, 0.13, 39.91], [2.48, 1.91, 39.97], [4.94, 1.91, 39.97], [3.69, 1.91, 38.17], [4.93, 0.13, 38.17], [2.45, 0.13, 38.17], [1.22, 0.13, 36.35], [2.46, 1.91, 36.35], [4.93, 1.91, 36.35], [3.69, 1.91, 34.54], [4.93, 0.13, 34.54], [2.45, 0.13, 34.54], [1.22, 0.13, 32.72], [2.46, 1.91, 32.72], [4.93, 1.91, 32.72], [3.69, 1.91, 30.91], [4.93, 0.13, 30.91], [2.45, 0.13, 30.91], [1.22, 0.15, 29.09], [2.54, 1.88, 29.01], [0.07, 1.94, 29.18], [3.65, 1.91, 27.21], [4.93, 0.27, 27.3], [2.43, 10.65, 27.28], [1.25, 0.15, 25.53], [2.26, 1.92, 25.8], [4.77, 1.73, 25.09], [1.22, 3.7, 43.38], [2.43, 5.49, 43.63], [4.96, 5.49, 43.64], [3.69, 5.49, 41.95], [4.91, 3.7, 41.78], [2.44, 3.7, 41.78], [1.22, 3.7, 39.91], [2.48, 5.49, 39.97], [4.94, 5.49, 39.97], [3.69, 5.49, 38.17], [4.93, 3.7, 38.17], [2.45, 3.7, 38.17], [1.22, 3.7, 36.35], [2.46, 5.49, 36.35], [4.93, 5.49, 36.35], [3.69, 5.49, 34.54], [4.93, 3.7, 34.54], [2.45, 3.7, 34.54], [1.22, 3.7, 32.72], [2.46, 5.49, 32.72], [4.93, 5.49, 32.72], [3.69, 5.49, 30.91], [4.93, 3.7, 30.91], [2.45, 3.7, 30.91], [1.26, 3.71, 29.08], [2.5, 5.64, 29.09], [4.92, 5.38, 29.02], [3.85, 5.46, 27.11], [4.92, 3.56, 27.18], [2.44, 3.9, 27.36], [1.18, 3.64, 25.49], [2.9, 4.57, 24.96], [0.33, 5.64, 25.57], [1.22, 7.28, 43.38], [2.43, 9.06, 43.63], [4.96, 9.06, 43.64], [3.69, 9.06, 41.95], [4.91, 7.28, 41.78], [2.44, 7.28, 41.78], [1.22, 7.28, 39.91], [2.48, 9.06, 39.97], [4.94, 9.06, 39.97], [3.69, 9.07, 38.17], [4.93, 7.28, 38.17], [2.45, 7.28, 38.17], [1.22, 7.28, 36.35], [2.46, 9.07, 36.35], [4.93, 9.07, 36.35], [3.69, 9.07, 34.54], [4.93, 7.28, 34.54], [2.45, 7.28, 34.54], [1.22, 7.28, 32.72], [2.46, 9.07, 32.72], [4.93, 9.07, 32.72], [3.69, 9.07, 30.91], [4.93, 7.28, 30.91], [2.45, 7.28, 30.91], [1.2, 7.24, 29.16], [2.47, 8.92, 29.07], [4.91, 9.15, 29.1], [3.81, 9.06, 27.3], [0.14, 7.29, 27.4], [2.7, 7.24, 26.75], [1.29, 7.5, 25.36], [2.57, 9.3, 24.95], [0.13, 9.09, 25.7]], "largest_force_eV_per_A": 0.038}, "notes_on_the_results": {"warnings": ["In the slab of ZrO₂, the elements' potentials have shifted from the bulk's by amounts that differ by 0.27 eV, and their mean places its edges."]}, "run_times": ["structure search with the learned potential PET-MAD and D3 (199 atoms): 486 s on 16 vCPUs (AMD EPYC).", "r²SCAN+rVV10 potentials and edges of a bulk crystal in our DFT code, 2 runs (3 to 10 atoms): 3 to 21 s each on 16 vCPUs (AMD EPYC).", "HSE06 band edges of a bulk crystal in our DFT code, 2 runs (3 to 10 atoms): 7 to 43 s each on 16 vCPUs (Intel Xeon).", "r²SCAN+rVV10 relaxation of a slab in our DFT code, 4 runs (99 to 199 atoms): 104 to 3,691 s each on 16 vCPUs (Intel Xeon).", "r²SCAN+rVV10 single point of a slab in our DFT code, 3 runs (99 to 199 atoms): 29 to 675 s each on 16 vCPUs (AMD EPYC, Intel Xeon)."]}